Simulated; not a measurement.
{"material": "Cmcm BaZnOS(011) on R-3m KDyS₂(0001)", "family": "junctions of semiconductors and insulators", "design": {"substrate": "KDyS2", "film": "BaZnOS", "fit": 1}, "method": "One abrupt interface between two stoichiometric slabs in vacuum, at 0 K, with the film strained to the substrate. Each crystal was relaxed beforehand in r²SCAN+rVV10 in VASP. The learned potential PET-MAD ranked its faces and endings, and with D3 chose the arrangement, and but for a ferromagnet set the film's thinning and inner displacements and each slab's far face, which DFT holds as they are. r²SCAN+rVV10 in our DFT code (PAW, 480 eV, dipole correction) relaxed up to 6 Å on each side of the interface, and the same atoms of each slab alone, for up to three pairs of endings. The values are those of the pair with the highest work of separation less what its two cuts cost in the potential. Band edges are those of the unstrained bulk crystals in HSE06, plus any spin–orbit shift from r²SCAN in VASP, lined up by the atoms' potentials in each slab's middle, and followed to the interface along any field there.", "check_against_measurements": {"summary": "The valence offsets were compared with published measurements on 103 pairs, whatever face was measured, and the conduction offsets on 40, many of them derived from measured gaps. They were 0.91 and 0.93 eV off (root mean square). Half of the valence offsets were within 0.38 eV, but 19 missed by over 1 eV, and the worst by 3.9 eV. Sorted afterwards, those with a face that is said to be made neutral by a partly filled plane, or with a warning of a field, did no better than predicting no change, and those with a gap of over 6 eV were about 1.2 eV off. The work and the dipole are unchecked. About a fifth of the library was added after this comparison: most of its magnets, ordered alloys and semimetals, every crystal of over 24 atoms, and those with Pr, Nd or a noble gas.", "properties": {"valence offset": {"bar": "missed, with a mean error in a change of 0.92 eV, against a bar of 0.35 and 1.76 for predicting no change", "least_change_taken_as_resolved": "0.95 eV"}, "conduction offset": {"bar": "missed, with a mean error in a change of 0.70 eV, against a bar of 0.35 and 1.42 for predicting no change", "least_change_taken_as_resolved": "0.95 eV"}}}, "known_limit": "Where our DFT code holds a lanthanide's 4f shell in the core, it uses pslibrary's PAW files with an added f projector. That projector was set by agreement with VASP, so a repeat in VASP isn't wholly independent. Our DFT code often warns that a k-mesh, which is shifted off Γ, lacks the crystal's symmetry. For 107 bulk crystals with that warning, the HSE06 gaps were within 0.1 eV of VASP's. Its effect on the slabs is untested.", "warnings": ["KDyS₂'s bare levels, and so the dipole, are those of its partly filled plane, and may be far from a real surface's.", "The 4f electrons of Dy are held in the core, as for a trivalent atom.", "Nothing tests whether the two crystals would react, or whether this interface could be grown. Other faces, endings or oxygen contents can give very different values."], "substrate": {"formula": "KDyS2", "space_group": "R-3m", "lattice_lengths_A": [4.018, 4.018, 21.822], "face": "(0001)", "cells_in_the_ending": 2, "outer_planes_before_relaxing": "K, S₂ at 2.2 Å", "hse06_gap_eV": 3.16, "spin_orbit_coupling_included": true, "bare_ionisation_energy_eV": 2.36, "bare_electron_affinity_eV": -0.8}, "film": {"formula": "BaZnOS", "space_group": "Cmcm", "lattice_lengths_A": [3.932, 12.838, 6.094], "face": "(011)", "cells_in_the_ending": 1, "outer_planes_before_relaxing": "BaZn, S at 0.5 Å, O₂ at 0.8 Å, S at 1.1 Å", "hse06_gap_eV": 3.38, "spin_orbit_coupling_included": true, "bare_ionisation_energy_eV": 4.87, "bare_electron_affinity_eV": 1.49}, "fit": "1 cell of BaZnOS(011) on 4 of KDyS₂(0001), with [100] along [11-20], in 55.9 Å² and 104 atoms; the film is strained by +2.2% and −2.1% in the plane and +0.3% along its normal", "values": {"valence_offset_eV": -0.46, "conduction_offset_eV": -0.24, "work_of_separation_J_per_m2": 0.81, "shortest_distance_across_A": 2.59, "interface_dipole_eV": 2.05, "alignment": "staggered (type II), with the lower conduction edge in BaZnOS and the higher valence edge in KDyS₂"}, "standard_errors": {}, "definitions": {"valence_offset_eV": "The film's valence edge less the substrate's.", "conduction_offset_eV": "The film's conduction edge less the substrate's.", "work_of_separation_J_per_m2": "The energy to part the interface into two relaxed slabs, with the film still strained.", "shortest_distance_across_A": "The shortest distance between an atom of the substrate and one of the film.", "interface_dipole_eV": "How far joining raises the film's levels against the substrate's, from where a common vacuum level puts them."}, "search": ["the learned potential PET-MAD, with D3's dispersion, relaxed 32 placings, and has a work of separation of 0.88 J/m² for this one", "KDyS₂(0001) is made neutral by a partly filled outer plane, and ends, before relaxing and in 2 cells of its face, in K, S₂ at 2.2 Å", "BaZnOS ends, before relaxing and in one cell of its face, in BaZn, S at 0.5 Å, O₂ at 0.8 Å, S at 1.1 Å", "the potential has no spin, and was given Y in place of Dy"], "other_endings": [], "bonding": "shortest distance across 2.59 Å (O–K, the film's atom first); contacts within 1.17 times their covalent radii and 0.7 Å of both atoms' shortest: O–K 5.4 per nm² at 2.59–2.93 Å, S–K 3.6 per nm² at 3.01–3.09 Å, Ba–S 3.6 per nm² at 3.37–3.39 Å, Zn–K 7.2 per nm² at 3.44–3.53 Å", "structure": {"cell_A": [[-2.009, 3.48, 0.0], [-12.055, -6.96, 0.0], [0.0, 0.0, 53.76]], "symbols": "K S S Dy Dy S S K K S S Dy Dy S S K K S S Dy Dy S S K K S S Dy Dy S S K K S S Dy Dy S S K K S S Dy Dy S S K Zn Ba S O O S Ba Zn Zn Ba S O O S Ba Zn Zn Ba S O O S Ba Zn Zn Ba S O O S Ba Zn Zn Ba S O O S Ba Zn Zn Ba S O O S Ba Zn Zn Ba S O O S Ba Zn", "substrate_atoms": 48, "positions_from_the_learned_potential_A": [[-4.04, -0.02, 6.71], [-6.02, -1.16, 8.59], [-2.02, -1.16, 8.55], [-1.99, 1.17, 10.03], [-4.04, -2.33, 10.08], [-4.0, 0.01, 11.55], [-0.02, -0.01, 11.55], [-4.02, 2.32, 13.68], [-6.03, -1.16, 13.68], [-6.03, 1.16, 15.83], [-2.01, 1.16, 15.83], [-2.01, 3.48, 17.32], [-4.02, -0.0, 17.32], [-4.02, 2.32, 18.8], [-6.03, -1.16, 18.8], [-2.01, 1.16, 20.95], [-6.03, 1.16, 20.95], [-4.06, -0.03, 23.12], [-2.04, 3.46, 22.99], [-6.0, -1.15, 24.71], [-4.01, 2.32, 24.59], [-1.96, 1.19, 25.96], [-6.02, 1.16, 26.19], [-3.68, 0.18, 28.12], [-10.07, -3.5, 6.71], [-12.05, -4.64, 8.59], [-8.04, -4.64, 8.55], [-8.02, -2.31, 10.03], [-10.07, -5.81, 10.08], [-10.03, -3.47, 11.55], [-6.04, -3.49, 11.55], [-10.05, -1.16, 13.68], [-12.06, -4.64, 13.68], [-12.06, -2.32, 15.83], [-8.04, -2.32, 15.83], [-8.04, -0.0, 17.32], [-10.05, -3.48, 17.32], [-10.05, -1.16, 18.8], [-12.06, -4.64, 18.8], [-8.04, -2.32, 20.95], [-12.06, -2.32, 20.95], [-9.98, -3.45, 23.07], [-8.01, 0.01, 23.18], [-12.09, -4.67, 24.46], [-10.03, -1.16, 24.58], [-8.05, -2.33, 26.24], [-12.09, -2.34, 25.88], [-10.36, -3.66, 27.79], [-12.27, -2.48, 47.01], [-6.24, 1.0, 46.94], [-12.26, -4.79, 47.05], [-3.86, 0.05, 46.45], [-10.88, -1.68, 46.08], [-7.27, -1.91, 46.26], [-3.09, 2.83, 45.69], [-9.24, -0.73, 45.72], [-4.09, -0.07, 44.51], [-10.17, -3.59, 44.49], [-6.0, 1.14, 43.92], [-9.47, -0.86, 43.69], [-2.53, 0.82, 43.76], [-13.19, -3.0, 43.42], [-6.99, -1.75, 42.93], [-1.01, 1.71, 42.87], [-9.96, -1.15, 41.8], [-4.01, 2.3, 41.75], [-9.88, -3.42, 41.27], [-1.4, 1.48, 40.95], [-8.43, -0.26, 40.95], [-4.97, -0.57, 40.62], [-12.85, -2.81, 40.15], [-6.9, 0.63, 40.1], [-1.82, 1.23, 39.04], [-7.92, -2.28, 38.99], [-3.75, 2.44, 38.51], [-7.32, 0.38, 38.19], [-12.34, -4.84, 38.19], [-10.89, -1.67, 37.86], [-4.71, -0.43, 37.39], [-10.81, -3.95, 37.34], [-7.74, 0.13, 36.28], [-13.84, -3.38, 36.23], [-7.67, -2.14, 35.75], [-11.24, -4.2, 35.43], [-6.21, 1.02, 35.43], [-2.75, 0.71, 35.1], [-10.64, -1.53, 34.63], [-4.68, 1.91, 34.58], [-11.65, -4.44, 33.52], [-5.72, -1.01, 33.48], [-13.58, -3.23, 32.99], [-5.13, 1.65, 32.67], [-10.11, -3.55, 32.64], [-8.68, -0.4, 32.33], [-2.53, 0.83, 31.89], [-8.51, -2.62, 31.71], [-5.54, 1.42, 30.73], [-11.54, -2.05, 30.9], [-5.53, -0.89, 30.25], [-8.95, -2.88, 29.84], [-3.93, 2.35, 30.04], [-12.5, -4.93, 29.59], [-8.46, -0.27, 28.9], [-2.41, 3.22, 29.35]], "relaxed_positions_A": [[-4.04, -0.02, 6.71], [-6.02, -1.16, 8.59], [-2.02, -1.16, 8.55], [-1.99, 1.17, 10.03], [-4.04, -2.33, 10.08], [-4.0, 0.01, 11.55], [-0.02, -0.01, 11.55], [-4.02, 2.32, 13.68], [-6.03, -1.16, 13.68], [-6.03, 1.16, 15.83], [-2.01, 1.16, 15.83], [-2.01, 3.48, 17.32], [-4.02, 0.0, 17.32], [-4.02, 2.32, 18.8], [-6.03, -1.16, 18.8], [-2.01, 1.16, 20.95], [-6.03, 1.16, 20.95], [-4.06, -0.03, 23.14], [-2.04, 3.46, 23.01], [-6.0, -1.15, 24.71], [-4.01, 2.32, 24.6], [-1.96, 1.19, 25.97], [-6.02, 1.16, 26.2], [-3.69, 0.17, 28.11], [-10.07, -3.5, 6.71], [-12.05, -4.64, 8.59], [-8.04, -4.64, 8.55], [-8.02, -2.31, 10.03], [-10.07, -5.81, 10.08], [-10.03, -3.47, 11.55], [-6.04, -3.49, 11.55], [-10.05, -1.16, 13.68], [-12.06, -4.64, 13.68], [-12.06, -2.32, 15.83], [-8.04, -2.32, 15.83], [-8.04, 0.0, 17.32], [-10.05, -3.48, 17.32], [-10.05, -1.16, 18.8], [-12.06, -4.64, 18.8], [-8.04, -2.32, 20.95], [-12.06, -2.32, 20.95], [-9.98, -3.45, 23.09], [-8.01, 0.01, 23.2], [-12.09, -4.66, 24.47], [-10.03, -1.16, 24.58], [-8.04, -2.33, 26.24], [-12.09, -2.34, 25.89], [-10.34, -3.66, 27.79], [-12.27, -2.48, 47.01], [-6.24, 1.0, 46.94], [-12.27, -4.79, 47.05], [-3.86, 0.05, 46.45], [-10.89, -1.67, 46.08], [-7.28, -1.91, 46.26], [-3.09, 2.83, 45.69], [-9.25, -0.73, 45.72], [-4.09, -0.07, 44.51], [-10.18, -3.59, 44.48], [-6.0, 1.14, 43.92], [-9.47, -0.86, 43.69], [-2.54, 0.82, 43.76], [-13.19, -3.0, 43.42], [-6.99, -1.75, 42.93], [-1.01, 1.71, 42.87], [-9.97, -1.15, 41.79], [-4.01, 2.3, 41.75], [-9.89, -3.42, 41.27], [-1.41, 1.48, 40.95], [-8.43, -0.26, 40.95], [-4.97, -0.57, 40.62], [-12.86, -2.81, 40.14], [-6.9, 0.63, 40.1], [-1.83, 1.23, 39.03], [-7.93, -2.28, 38.99], [-3.76, 2.44, 38.51], [-7.33, 0.38, 38.19], [-12.35, -4.84, 38.19], [-10.9, -1.67, 37.86], [-4.72, -0.43, 37.38], [-10.82, -3.95, 37.34], [-7.75, 0.13, 36.27], [-13.85, -3.38, 36.23], [-7.67, -2.14, 35.75], [-11.24, -4.2, 35.43], [-6.21, 1.02, 35.43], [-2.76, 0.71, 35.1], [-10.64, -1.53, 34.62], [-4.69, 1.91, 34.58], [-11.66, -4.44, 33.52], [-5.72, -1.01, 33.47], [-13.58, -3.23, 33.0], [-5.14, 1.65, 32.67], [-10.11, -3.54, 32.65], [-8.68, -0.4, 32.33], [-2.54, 0.83, 31.88], [-8.51, -2.62, 31.71], [-5.55, 1.41, 30.73], [-11.54, -2.04, 30.88], [-5.53, -0.89, 30.25], [-8.96, -2.88, 29.84], [-3.94, 2.34, 30.05], [-12.52, -4.93, 29.58], [-8.46, -0.26, 28.88], [-2.43, 3.21, 29.35]], "largest_force_eV_per_A": 0.053}, "run_times": ["structure search with the learned potential PET-MAD and D3 (104 atoms): 132 s on 16 vCPUs (AMD EPYC).", "r²SCAN+rVV10 potentials and edges of a bulk crystal in our DFT code, 2 runs (4 to 8 atoms): 7 s each on 16 vCPUs (AMD EPYC, Intel Xeon).", "HSE06 band edges of a bulk crystal in our DFT code (4 atoms): 57 s on 16 vCPUs (AMD EPYC).", "HSE06 band edges of a bulk crystal in our DFT code (8 atoms): 10 s on 16 vCPUs (AMD EPYC).", "r²SCAN+rVV10 relaxation of a slab in our DFT code, 3 runs (48 to 104 atoms): 89 to 141 s each on 16 vCPUs (AMD EPYC, Intel Xeon).", "r²SCAN+rVV10 single point of a slab in our DFT code, 3 runs (48 to 104 atoms): 25 to 81 s each on 16 vCPUs (AMD EPYC)."]}